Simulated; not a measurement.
{"series": "Pairs of an interstitial O with a defect on a site of Zn in crystalline InGaZnO4 with Ga and Zn ordered, at the charge +1", "what_changes": "the partner", "about": "These values are gathered from the members' own records, and the series may have further members that aren't given here. A pair of members is compared in the methods that have both. The methods disagree on it if two put it in opposite orders, each by more than any stated margin, and it's otherwise too close to tell if one is within that margin. Signs are counted likewise. A percentage is null where the mean size is within the margin. Agreement between methods doesn't show that they're right.", "quantities": [{"quantity": "the relaxation volume with the Fermi level tied to the conduction band's edge, in Å³", "methods_and_checks": ["Plane-wave PAW DFT, from supercells' stresses, with each method on its own lattice. Against measurements, and as a share of their mean size, HSE06 missed the volumes of 12 dopants in Si, Ge, GaAs and diamond by 20% on average, the pressure shifts of 16 levels in Si, Ge, GaAs and InP by 19%, and the traceless dipoles of 6 defects in Si and diamond by 26%, with every clear sign right. Most of those levels' shifts are largely the band's own. No other host was checked, and so no oxide or nitride."], "members": [{"member": "Al on a site of Zn", "HSE06": 13.4, "DD-r²SCAN": 12.9, "r²SCAN": 12.9}, {"member": "Ga on a site of Zn", "note": "In the search this pair lay above its separated parts at every Fermi level, so it isn't bound, and would last only while they can't move.", "HSE06": 17.0, "DD-r²SCAN": 16.1, "r²SCAN": 16.1}, {"member": "Mg on a site of Zn", "HSE06": 14.7, "DD-r²SCAN": 13.9, "r²SCAN": 13.5}], "agreement": {"margin": 0.7, "all methods": {"on_each_member's_sign": {"agree": 3, "disagree": 0}, "on_each_pair's_order": {"agree": 2, "disagree": 0, "too_close_to_tell": 1}}, "DD-r²SCAN against HSE06": {"on_each_member's_sign": {"agree": 3, "disagree": 0}, "on_each_pair's_order": {"agree": 3, "disagree": 0}, "mean_difference": -0.733, "mean_absolute_difference_as_percent_of_the_mean_size": 4.9, "mean_absolute_difference_in_changes_between_members_as_percent_of_their_mean_size": 11.1}, "r²SCAN against HSE06": {"on_each_member's_sign": {"agree": 3, "disagree": 0}, "on_each_pair's_order": {"agree": 2, "disagree": 0, "too_close_to_tell": 1}, "mean_difference": -0.867, "mean_absolute_difference_as_percent_of_the_mean_size": 5.8, "mean_absolute_difference_in_changes_between_members_as_percent_of_their_mean_size": 19.4}}}]}